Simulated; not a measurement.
{"subject": "Diffusion of O as an interstitial along the coincidence interface of Al-terminated θ-CuAl2(001) with Ta-terminated WC-type TaN(0001)", "series": ["Interstitials diffusing along the coincidence interface of Al-terminated θ-CuAl2(001) with Ta-terminated WC-type TaN(0001), in which the moving element changes", "Diffusion of O as an interstitial along interfaces of CuAl2 (θ phase), in which the liner or cap changes"], "method": "Plane-wave PAW r²SCAN, at a cutoff of 540 eV, with no spin–orbit coupling, zero-point energy, tunnelling or entropy. The periodic cell has 198 sites and one defect, 8.5 Å from its images. Its size is fixed, as are the atoms at its second interface, 13.0 Å away through the CuAl2 and 11.0 Å on the other side. The perfect crystal's cell has 96 sites, and meshes that are about as dense. A learned potential proposed the defect's forms and the hops between them, some of several atoms at once, from 4.5 Å into the CuAl2, where heights are negative, to 1.0 Å beyond the interface. The guest wasn't tried on the sites of the TaN or inside that, where it may lie lower. An optimiser of ours then relaxed on r²SCAN's forces the forms that might be lowest, and the forms and saddles of the lowest routes, aiming at 0.03 eV/Å, on 4 k-points and with a Gaussian smearing of 0.25 eV. Those runs had no spin. Hops in which atoms pass from site to site in a ring round the cell, or that take an antisite about half its width from the rest of the defect, were left out. Each relaxed hop was traced from end to end, in steps that move no atom by more than about 1 Å, so a short one may have no points but its ends and its top. No frequencies were calculated. Each energy is a single point on 22 k-points, with a search for lower electronic states, extrapolated from a smearing of 0.15 eV. There the program solves a few k-points and interpolates to the rest, and the search's trials take a coarser mesh. The other methods are such single points on r²SCAN's deciding structures, on 22 k-points, scaled to their own volume of CuAl2: PBEsol (510 eV, lengths × 1.0011) and RPBE (510 eV, lengths × 1.0199). Lengths, charges and moments are r²SCAN's. A route is a chain of hops that carries O on without end, at least partly along the named direction, and its migration barrier is its highest point over that defect's lowest form. Each migration barrier counts from the lowest state in its own cell, so where the interface binds the mover it can have a higher one than the crystal and still carry more.", "known_errors": "In random cases without a gap, a second search, twice as hard and on another potential, changed the easiest direction's value by 0.03 eV on average (2% of the mean value), and by over 0.1 eV in 4 of 32, and the other direction's by 0.02 eV on average (1% of the mean value), and by over 0.1 eV in 3 of 32. In tests, mostly of metals' grain boundaries, a new search in a cell of about twice the area changed the easiest direction's value by 0.15 eV on average (8% of the mean value), and by over 0.1 eV in 7 of 12, and the other direction's by 0.13 eV on average (6% of the mean value), and by over 0.1 eV in 3 of 11. One ordered boundary or interface at 0 K isn't a real one, which is more disordered and has many routes.", "lab_check": "This sort missed its lab check, of activation energies along wires' interfaces. Differences between liners or caps were off by 0.39 eV, or 128% of their measured size. Real liners and caps are often amorphous, and ours are crystals.", "clean_interface": {"method": "r²SCAN", "surface_cells_of_wire_and_partner": [3, 15], "angle_between_their_shortest_lattice_vectors_deg": 15.0, "wire_strain_percent": 0, "partner_principal_strains_percent": [0.1, -3.7], "wire_thickness_A": 13.0, "partner_thickness_A": 11.0, "wire_atoms_in_a_full_layer": 18, "wire_atoms_added_at_the_interface": 3, "wires_outer_layers": [{"atoms": 15, "spacing_from_the_partners_first_layer_A": 2.29}], "pairs_across_the_interface": {"Al-N": {"shortest_A": 3.65}, "Al-Ta": {"shortest_A": 2.73, "within_3.49_A": {"pairs_per_nm2": 41.7, "mean_A": 2.83}}, "Cu-Ta": {"shortest_A": 4.0}}, "work_of_parting_one_layer_within_the_wire_J_m2": 2.36, "found_by": "learned potentials' searches over translations and the number of the wire's formula units, with the lowest forms relaxed in r²SCAN. The orientation and termination were chosen, and the interface was kept sharp.", "antisites": "Unlike atoms of the wire have changed places beside the clean interface, so some may lie on the other element's sites. Sites here are named by their atoms in the clean cell. So a guest or vacancy in such an atom's place is really on the other sublattice, and its binding includes that antisite's removal, while the other element in its place restores the crystal's order."}, "in_the_perfect_crystal": [{"defect": "O as an interstitial", "searched": {"PET-MAD": {"starts": 27, "forms": 2, "paths": 23}, "r²SCAN": {"forms": 1, "paths": 1}}, "forms": [{"form": "A", "O": {"neighbours_A": {"Al": [1.92, 1.92, 1.92, 1.92]}, "next_atom_beyond_those_A": 3.07, "Voronoi_volume_A3": 10.5}, "over_the_lowest_form_eV": {"r²SCAN": 0.0}}], "main_hops": [{"hop": 1, "between_forms": ["A", "A"], "atoms_that_move_A": [["O", 2.4]], "O_at_the_top": {"neighbours_A": {"Al": [1.76, 1.76, 1.98]}, "next_atom_beyond_those_A": 2.66, "Voronoi_volume_A3": 10.8, "Bader_charge_e": -1.82}, "top_over_its_two_ends_eV": {"r²SCAN": [1.36, 1.36]}, "top_over_the_lowest_form_eV": {"r²SCAN": 1.36}}], "lowest_route_in_any_direction": {"hops_in_a_repeat": 2, "repeat_A": 4.8, "highest_hop": 1, "migration_barrier_eV": {"r²SCAN": 1.36, "PBEsol": 1.18, "RPBE": 1.07}}}], "at_the_interface": [{"defect": "O as an interstitial", "searched": {"PET-MAD": {"starts": 224, "forms": 109, "paths": 561}, "r²SCAN": {"forms": 11, "paths": 8, "further_tops_looked_at": 28}}, "forms": [{"form": "A", "O": {"height_A": -2.96, "neighbours_A": {"Al": [1.8, 1.82, 1.82]}, "next_atom_beyond_those_A": 3.24, "Voronoi_volume_A3": 13.0}, "over_the_lowest_form_eV": {"r²SCAN": 0.0}}, {"form": "B", "O": {"height_A": -1.35, "neighbours_A": {"Al": [1.82, 1.83, 1.85]}, "next_atom_beyond_those_A": 2.47, "Voronoi_volume_A3": 12.2}, "over_the_lowest_form_eV": {"r²SCAN": 0.5}}, {"form": "C", "O": {"height_A": -3.08, "neighbours_A": {"Al": [1.9, 1.95, 1.96, 1.96]}, "next_atom_beyond_those_A": 2.95, "Voronoi_volume_A3": 10.7}, "atoms_between_sites": ["Cu", "O"], "host_atoms_well_off_their_sites": 1, "over_the_lowest_form_eV": {"r²SCAN": 1.03}}, {"form": "D", "O": {"height_A": -3.64, "neighbours_A": {"Al": [1.79, 1.79, 1.88]}, "next_atom_beyond_those_A": 2.99, "Voronoi_volume_A3": 12.3}, "over_the_lowest_form_eV": {"r²SCAN": 1.16}}, {"form": "E", "O": {"height_A": -2.61, "neighbours_A": {"Al": [1.87, 1.88, 2.01, 2.07]}, "next_atom_beyond_those_A": 2.92, "Voronoi_volume_A3": 11.0}, "atoms_between_sites": ["Al", "Al", "Cu", "O"], "host_atoms_well_off_their_sites": 1, "over_the_lowest_form_eV": {"r²SCAN": 1.21}}, {"form": "F", "O": {"height_A": -2.24, "neighbours_A": {"Al": [1.87, 1.89, 1.9, 2.05]}, "next_atom_beyond_those_A": 2.48, "Voronoi_volume_A3": 10.4}, "over_the_lowest_form_eV": {"r²SCAN": 1.66}}], "main_hops": [{"hop": 1, "between_forms": ["C", "E"], "atoms_that_move_A": [["O", 1.12], ["Cu", 0.83], ["Cu", 0.81]], "O_at_the_top": {"height_A": -2.73, "neighbours_A": {"Al": [1.89, 1.93, 1.96, 2.22]}, "next_atom_beyond_those_A": 2.59, "Voronoi_volume_A3": 10.7}, "top_over_its_two_ends_eV": {"r²SCAN": [0.41, 0.24]}, "top_over_the_lowest_form_eV": {"r²SCAN": 1.44}}, {"hop": 2, "between_forms": ["B", "F"], "atoms_that_move_A": [["O", 1.95]], "O_at_the_top": {"height_A": -2.33, "neighbours_A": {"Al": [1.81, 1.84, 1.94]}, "next_atom_beyond_those_A": 2.36, "Voronoi_volume_A3": 11.0}, "top_over_its_two_ends_eV": {"r²SCAN": [1.28, 0.13]}, "top_over_the_lowest_form_eV": {"r²SCAN": 1.79}}, {"hop": 3, "between_forms": ["C", "F"], "atoms_that_move_A": [["O", 2.17], ["Cu", 0.94]], "O_at_the_top": {"height_A": -2.67, "neighbours_A": {"Al": [1.75, 1.75], "Cu": [2.07]}, "next_atom_beyond_those_A": 2.67, "Voronoi_volume_A3": 12.2}, "top_over_its_two_ends_eV": {"r²SCAN": [0.93, 0.31]}, "top_over_the_lowest_form_eV": {"r²SCAN": 1.97}}, {"hop": 4, "between_forms": ["D", "E"], "atoms_that_move_A": [["O", 3.23], ["Cu", 1.58], ["Al", 0.99]], "O_at_the_top": {"height_A": -2.94, "neighbours_A": {"Al": [1.88, 1.94, 1.99]}, "next_atom_beyond_those_A": 2.41, "Voronoi_volume_A3": 10.8}, "top_over_its_two_ends_eV": {"r²SCAN": [0.82, 0.77]}, "top_over_the_lowest_form_eV": {"r²SCAN": 1.98}}], "lowest_route_along_[010]": {"hops_in_a_repeat": 6, "repeat_A": {"[010]": 6.0, "[-100]": 6.0}, "highest_hop": 4, "migration_barrier_eV": {"r²SCAN": 1.98, "PBEsol": 1.79, "RPBE": 1.71}}, "lowest_route_along_[-100]": {"hops_in_a_repeat": 6, "repeat_A": {"[010]": 6.0, "[-100]": 6.0}, "highest_hop": 4, "migration_barrier_eV": {"r²SCAN": 1.98, "PBEsol": 1.79, "RPBE": 1.71}}}], "result": {"in the perfect crystal": {"migration_barrier_eV": {"r²SCAN": 1.36, "PBEsol": 1.18, "RPBE": 1.07}}, "along [010]": {"migration_barrier_eV": {"r²SCAN": 1.98, "PBEsol": 1.79, "RPBE": 1.71}}, "along [-100]": {"migration_barrier_eV": {"r²SCAN": 1.98, "PBEsol": 1.79, "RPBE": 1.71}}, "segregation_energy_eV_negative_if_bound": {"r²SCAN": -0.76, "PBEsol": -0.69, "RPBE": -0.75}, "easiest_top_over_the_lowest_state_in_the_perfect_crystal_eV": {"r²SCAN": 1.21, "PBEsol": 1.1, "RPBE": 0.96}, "easiest_direction_less_the_perfect_crystal_eV": {"r²SCAN": 0.62, "PBEsol": 0.61, "RPBE": 0.64}, "agreement": "The methods agree on the sign. In r²SCAN, PBEsol and RPBE the migration barrier is higher along the interface. They span 0.03 eV, or 5% of the largest.", "with_the_segregation_energy_counted": {"about": "That difference plus the segregation energy is the change in the activation energy of the flux that this defect carries, while it's dilute and in equilibrium with the perfect crystal. A strongly bound one soon fills its sites, and then gains less. Another defect may carry more.", "easiest_direction_less_the_perfect_crystal_eV": {"r²SCAN": -0.15, "PBEsol": -0.08, "RPBE": -0.11}, "agreement": "The methods agree on the sign. In r²SCAN, PBEsol and RPBE that flux has a lower activation energy along the interface. They span 0.07 eV, or 47% of the largest."}, "log10_rates": {"about": "The common logarithm of (kT/h) exp(−E/kT), per second, with that migration barrier as E. The prefactor is assumed, and entropies and correlation are left out, so it may be off by a few powers of ten. It's for a defect that is already there.", "at_100_C": {"easiest direction": {"r²SCAN": -13.9, "PBEsol": -11.3, "RPBE": -10.2, "spread": 3.7}, "perfect crystal": {"r²SCAN": -5.5, "PBEsol": -3.0, "RPBE": -1.6, "spread": 3.9}}, "at_400_C": {"easiest direction": {"r²SCAN": -1.7, "PBEsol": -0.3, "RPBE": 0.3, "spread": 2.0}, "perfect crystal": {"r²SCAN": 3.0, "PBEsol": 4.3, "RPBE": 5.1, "spread": 2.1}}}}, "structures": {"of": "O as an interstitial, at the interface, relaxed in r²SCAN", "cell_A": [[6.0007, 6.0007, 0.0], [-12.0015, 6.0007, 0.0], [-0.9272, -0.064, 23.9931]], "interface_at_z_A": 12.0, "symbols": "Cu Cu Cu Cu Cu Cu Al Al Al Al Al Al Al Al Al Al Al Al N N N N N N N N N N N N N N N Ta Ta Ta Ta Ta Ta Ta Ta Ta Ta Ta Ta Ta Ta Ta Cu Cu Cu Cu Cu Cu Al Al Al Al Al Al Al Al Al Al Al Al Cu Cu Cu Cu Cu Cu Al Al Al Al Al Al Al Al Al Al Al Al Cu Cu Cu Cu Cu Cu Al Al Al Al Al Al Al Al Al Al Al Al Cu Cu Cu Cu Cu Cu Al Al Al Al Al Al Al Al Al Al Al Al Ta Ta Ta Ta Ta Ta Ta Ta Ta Ta Ta Ta Ta Ta Ta N N N N N N N N N N N N N N N Ta Ta Ta Ta Ta Ta Ta Ta Ta Ta Ta Ta Ta Ta Ta N N N N N N N N N N N N N N N Ta Ta Ta Ta Ta Ta Ta Ta Ta Ta Ta Ta Ta Ta Ta Al Cu Al O", "lowest_form_A": [[-6.84, 4.75, 23.86], [-3.06, 8.53, 23.86], [-11.8, 5.64, 23.96], [-9.94, 7.49, 23.96], [0.02, 4.35, 0.05], [-1.68, 2.67, 0.04], [-3.83, 6.52, 0.21], [-0.23, 8.9, 1.35], [-1.0, 6.49, 0.24], [-4.47, 9.22, 0.33], [-8.41, 5.08, 0.23], [-7.11, 9.76, 0.19], [-6.54, 7.14, 0.32], [2.37, 4.18, 0.43], [1.74, 6.92, 0.22], [0.64, 2.03, 0.43], [4.48, 6.3, 0.42], [-3.81, 3.68, 0.26], [0.07, 7.65, 20.4], [0.88, 4.84, 20.41], [-2.72, 8.46, 20.39], [-1.93, 5.66, 20.37], [-1.14, 2.86, 20.42], [-5.54, 9.25, 20.35], [-4.74, 6.47, 20.36], [-3.93, 3.65, 20.37], [2.88, 6.84, 20.41], [-8.33, 10.06, 20.38], [-7.52, 7.26, 20.35], [-6.74, 4.45, 20.39], [-10.32, 8.06, 20.36], [-9.53, 5.26, 20.32], [-12.33, 6.05, 20.37], [-4.31, 2.05, 21.84], [2.48, 5.23, 21.94], [-1.12, 8.83, 21.93], [-0.34, 6.02, 21.84], [0.49, 3.23, 21.89], [-3.97, 9.68, 21.79], [-3.15, 6.85, 21.8], [-2.37, 4.08, 21.85], [-1.52, 1.22, 21.89], [-6.73, 10.42, 21.82], [-5.95, 7.66, 21.87], [-5.14, 4.86, 21.81], [-8.71, 8.44, 21.81], [-7.97, 5.68, 21.79], [-10.72, 6.43, 21.77], [-2.59, 8.08, 2.08], [-5.36, 5.33, 2.06], [-8.21, 8.46, 1.95], [-5.78, 10.89, 1.93], [-2.85, 2.03, 1.96], [0.62, 5.51, 2.0], [-7.7, 4.42, 3.26], [-3.28, 6.06, 3.29], [-4.58, 3.2, 3.36], [-6.43, 7.28, 3.28], [-7.68, 10.38, 3.29], [-9.68, 6.36, 2.52], [-4.5, 9.23, 3.26], [-0.57, 1.21, 2.98], [-1.35, 4.01, 2.45], [2.48, 6.2, 3.38], [1.47, 3.23, 3.03], [-0.5, 7.26, 3.39], [-5.52, 5.26, 4.44], [-2.52, 8.26, 4.47], [-5.48, 11.31, 4.25], [-8.56, 8.14, 4.27], [0.42, 5.18, 4.38], [-2.46, 2.31, 4.31], [-4.58, 7.36, 5.56], [-6.49, 3.21, 5.59], [-1.52, 6.25, 5.7], [-3.53, 10.25, 5.69], [-10.59, 7.3, 5.46], [-6.54, 9.25, 5.4], [-7.6, 6.12, 5.63], [2.52, 4.27, 5.54], [1.4, 7.26, 5.62], [-0.45, 3.21, 5.63], [4.46, 6.28, 5.52], [-3.37, 4.36, 5.44], [-2.49, 8.3, 6.94], [-5.33, 5.24, 6.81], [-8.54, 8.2, 6.66], [-5.55, 11.34, 6.65], [-2.54, 2.35, 6.69], [0.54, 5.23, 6.86], [-7.38, 4.38, 7.95], [-0.37, 0.11, 10.91], [-4.97, 2.74, 7.93], [-6.68, 7.1, 8.14], [-7.54, 10.18, 7.88], [-9.5, 6.22, 7.95], [-3.91, 7.14, 8.52], [-0.52, 1.24, 8.06], [-3.03, 4.59, 8.09], [2.66, 6.16, 7.9], [1.53, 3.2, 7.91], [-1.08, 6.5, 8.31], [-5.26, 5.04, 9.16], [-3.45, 9.7, 8.94], [-5.48, 11.06, 8.99], [-8.62, 8.27, 9.11], [-0.7, 3.88, 8.59], [-2.66, 2.29, 9.0], [-7.48, 7.19, 10.88], [-6.92, 4.43, 10.82], [-2.75, 8.38, 10.9], [-5.49, 9.28, 10.79], [1.66, 2.04, 10.82], [-8.33, 10.05, 10.79], [-9.6, 5.31, 10.84], [0.77, 4.78, 10.78], [0.04, 7.67, 10.86], [-1.17, 2.84, 10.85], [2.82, 6.84, 10.84], [-1.96, 5.63, 10.85], [-4.34, 2.05, 13.11], [2.46, 5.24, 13.1], [-1.13, 8.84, 13.12], [-0.33, 6.04, 13.12], [0.47, 3.24, 13.11], [-3.93, 9.64, 13.15], [-3.13, 6.84, 13.16], [-2.33, 4.05, 13.11], [-1.54, 1.25, 13.13], [-6.73, 10.44, 13.12], [-5.94, 7.66, 13.12], [-5.14, 4.84, 13.14], [-8.73, 8.45, 13.14], [-7.93, 5.65, 13.11], [-10.72, 6.44, 13.13], [0.06, 7.65, 14.59], [0.86, 4.85, 14.58], [-2.73, 8.45, 14.6], [-1.93, 5.66, 14.6], [-1.14, 2.86, 14.59], [-5.54, 9.26, 14.59], [-4.75, 6.45, 14.6], [-3.94, 3.65, 14.59], [2.86, 6.85, 14.58], [-8.35, 10.06, 14.58], [-7.54, 7.26, 14.59], [-6.74, 4.45, 14.59], [-10.34, 8.06, 14.59], [-9.54, 5.26, 14.59], [-12.34, 6.06, 14.59], [-4.33, 2.05, 16.03], [2.46, 5.25, 16.03], [-1.13, 8.85, 16.03], [-0.33, 6.05, 16.03], [0.46, 3.25, 16.03], [-3.93, 9.65, 16.03], [-3.13, 6.85, 16.04], [-2.33, 4.05, 16.03], [-1.54, 1.25, 16.03], [-6.74, 10.46, 16.02], [-5.93, 7.65, 16.03], [-5.13, 4.85, 16.03], [-8.74, 8.45, 16.03], [-7.93, 5.65, 16.02], [-10.74, 6.46, 16.02], [0.07, 7.65, 17.49], [0.87, 4.85, 17.49], [-2.73, 8.45, 17.48], [-1.93, 5.65, 17.49], [-1.14, 2.85, 17.49], [-5.54, 9.26, 17.47], [-4.74, 6.45, 17.48], [-3.93, 3.65, 17.49], [2.86, 6.85, 17.49], [-8.34, 10.06, 17.48], [-7.54, 7.26, 17.47], [-6.73, 4.45, 17.48], [-10.34, 8.06, 17.48], [-9.54, 5.25, 17.47], [-12.34, 6.06, 17.48], [-4.33, 2.05, 18.95], [2.47, 5.25, 18.96], [-1.13, 8.85, 18.95], [-0.33, 6.05, 18.95], [0.47, 3.25, 18.95], [-3.93, 9.65, 18.92], [-3.13, 6.85, 18.93], [-2.33, 4.05, 18.94], [-1.53, 1.25, 18.95], [-6.73, 10.45, 18.93], [-5.93, 7.65, 18.92], [-5.13, 4.85, 18.93], [-8.73, 8.45, 18.92], [-7.93, 5.65, 18.92], [-10.73, 6.45, 18.91], [-4.76, 6.53, 10.95], [-5.2, 8.98, 7.42], [-3.89, 3.62, 10.81], [0.05, 7.69, 9.04]], "top_of_the_easiest_route_A": [[-6.84, 4.75, 23.86], [-3.06, 8.53, 23.86], [-11.8, 5.64, 23.96], [-9.94, 7.49, 23.96], [0.02, 4.35, 0.05], [-1.68, 2.67, 0.04], [-3.83, 6.52, 0.21], [-0.23, 8.9, 1.35], [-1.0, 6.49, 0.24], [-4.47, 9.22, 0.33], [-8.41, 5.08, 0.23], [-7.11, 9.76, 0.19], [-6.54, 7.14, 0.32], [2.37, 4.18, 0.43], [1.74, 6.92, 0.22], [0.64, 2.03, 0.43], [4.48, 6.3, 0.42], [-3.81, 3.68, 0.26], [0.07, 7.65, 20.4], [0.88, 4.84, 20.41], [-2.72, 8.46, 20.39], [-1.93, 5.66, 20.37], [-1.14, 2.86, 20.42], [-5.54, 9.25, 20.35], [-4.74, 6.47, 20.36], [-3.93, 3.65, 20.37], [2.88, 6.84, 20.41], [-8.33, 10.06, 20.38], [-7.52, 7.26, 20.35], [-6.74, 4.45, 20.39], [-10.32, 8.06, 20.36], [-9.53, 5.26, 20.32], [-12.33, 6.05, 20.37], [-4.31, 2.05, 21.84], [2.48, 5.23, 21.94], [-1.12, 8.83, 21.93], [-0.34, 6.02, 21.84], [0.49, 3.23, 21.89], [-3.97, 9.68, 21.79], [-3.15, 6.85, 21.8], [-2.37, 4.08, 21.85], [-1.52, 1.22, 21.89], [-6.73, 10.42, 21.82], [-5.95, 7.66, 21.87], [-5.14, 4.86, 21.81], [-8.71, 8.44, 21.81], [-7.97, 5.68, 21.79], [-10.72, 6.43, 21.77], [-2.57, 8.12, 2.09], [-5.33, 5.37, 2.04], [-8.23, 8.49, 1.96], [-5.76, 10.9, 1.93], [-2.84, 2.03, 1.96], [0.64, 5.51, 2.02], [-7.67, 4.47, 3.26], [-3.24, 6.09, 3.29], [-4.55, 3.25, 3.32], [-6.4, 7.36, 3.25], [-7.64, 10.42, 3.3], [-9.67, 6.41, 2.53], [-4.44, 9.29, 3.28], [-0.55, 1.24, 2.98], [-1.33, 4.02, 2.44], [2.52, 6.23, 3.41], [1.49, 3.28, 3.09], [-0.47, 7.3, 3.41], [-5.49, 5.35, 4.4], [-2.47, 8.3, 4.48], [-5.42, 11.39, 4.25], [-8.49, 8.25, 4.31], [0.47, 5.26, 4.45], [-2.43, 2.36, 4.3], [-4.54, 7.45, 5.54], [-6.44, 3.3, 5.53], [-1.52, 6.26, 5.74], [-3.46, 10.32, 5.7], [-10.52, 7.4, 5.44], [-6.47, 9.37, 5.44], [-7.54, 6.22, 5.62], [2.6, 4.41, 5.62], [1.44, 7.34, 5.61], [-0.41, 3.28, 5.64], [4.53, 6.36, 5.55], [-3.38, 4.38, 5.41], [-2.39, 8.35, 6.95], [-5.28, 5.38, 6.77], [-8.47, 8.34, 6.68], [-5.46, 11.46, 6.67], [-2.51, 2.39, 6.72], [0.57, 5.28, 6.92], [-7.27, 4.45, 7.9], [-0.53, -0.0, 10.82], [-4.98, 2.88, 7.85], [-6.61, 7.19, 8.16], [-7.34, 10.24, 8.03], [-9.37, 6.34, 7.91], [-3.88, 7.2, 8.53], [-0.62, 1.27, 8.09], [-2.9, 4.82, 7.93], [2.42, 6.41, 8.11], [1.52, 3.19, 7.94], [-0.87, 6.75, 8.4], [-5.17, 5.05, 9.12], [-3.23, 9.63, 8.94], [-5.1, 11.06, 8.99], [-8.57, 8.37, 9.12], [-0.7, 3.93, 8.63], [-2.78, 2.58, 9.03], [-7.49, 7.18, 10.87], [-6.88, 4.39, 10.78], [-2.72, 8.35, 10.91], [-5.53, 9.3, 10.78], [1.56, 1.94, 10.71], [-8.43, 9.96, 10.88], [-9.54, 5.22, 10.87], [0.82, 4.82, 10.75], [0.0, 7.63, 10.85], [-1.16, 2.84, 10.84], [2.72, 6.95, 10.83], [-1.89, 5.6, 10.79], [-4.36, 2.04, 13.13], [2.46, 5.24, 13.09], [-1.14, 8.83, 13.13], [-0.33, 6.02, 13.13], [0.47, 3.22, 13.09], [-3.94, 9.63, 13.15], [-3.13, 6.82, 13.14], [-2.34, 4.04, 13.12], [-1.55, 1.23, 13.1], [-6.75, 10.43, 13.1], [-5.94, 7.65, 13.11], [-5.15, 4.84, 13.15], [-8.75, 8.41, 13.14], [-7.93, 5.63, 13.1], [-10.75, 6.42, 13.11], [0.05, 7.64, 14.6], [0.86, 4.84, 14.58], [-2.74, 8.44, 14.6], [-1.94, 5.64, 14.6], [-1.14, 2.84, 14.58], [-5.55, 9.25, 14.59], [-4.74, 6.45, 14.6], [-3.95, 3.65, 14.59], [2.85, 6.85, 14.58], [-8.36, 10.04, 14.58], [-7.54, 7.24, 14.58], [-6.75, 4.44, 14.6], [-10.36, 8.04, 14.59], [-9.55, 5.25, 14.58], [-12.35, 6.04, 14.57], [-4.34, 2.04, 16.04], [2.46, 5.24, 16.03], [-1.14, 8.84, 16.04], [-0.34, 6.04, 16.04], [0.46, 3.24, 16.02], [-3.94, 9.64, 16.02], [-3.13, 6.84, 16.04], [-2.34, 4.04, 16.03], [-1.54, 1.24, 16.03], [-6.74, 10.45, 16.02], [-5.94, 7.64, 16.02], [-5.14, 4.84, 16.03], [-8.74, 8.44, 16.02], [-7.94, 5.64, 16.02], [-10.74, 6.44, 16.02], [0.06, 7.65, 17.49], [0.86, 4.84, 17.49], [-2.73, 8.45, 17.48], [-1.93, 5.65, 17.49], [-1.14, 2.85, 17.49], [-5.54, 9.25, 17.47], [-4.74, 6.45, 17.48], [-3.94, 3.64, 17.49], [2.86, 6.85, 17.49], [-8.34, 10.05, 17.48], [-7.54, 7.25, 17.47], [-6.74, 4.44, 17.48], [-10.34, 8.05, 17.47], [-9.54, 5.25, 17.47], [-12.35, 6.05, 17.47], [-4.33, 2.04, 18.95], [2.47, 5.25, 18.96], [-1.13, 8.85, 18.95], [-0.33, 6.05, 18.95], [0.47, 3.25, 18.95], [-3.93, 9.65, 18.92], [-3.13, 6.85, 18.93], [-2.33, 4.05, 18.94], [-1.53, 1.25, 18.95], [-6.74, 10.45, 18.92], [-5.93, 7.65, 18.92], [-5.13, 4.85, 18.93], [-8.73, 8.45, 18.92], [-7.93, 5.65, 18.92], [-10.74, 6.45, 18.91], [-4.76, 6.52, 10.95], [-5.09, 9.06, 7.43], [-3.98, 3.66, 10.88], [-1.45, -0.19, 9.06]]}, "run_times": ["search for forms and paths on the learned potential PET-MAD (199 atoms): 12,270 s on 16 vCPUs (AMD EPYC).", "r²SCAN relaxations of forms, paths and saddles in the DFT code, 16 runs (199 atoms): 11 to 154 s each on one H100.", "force constants on the learned potential PET-MAD, from which DFT's optimiser starts, 9 runs (199 atoms): 61 to 226 s each on 8 vCPUs (AMD EPYC).", "search for forms and paths on the learned potential PET-MAD, 15 runs (97 to 199 atoms): 2 to 2,047 s each on 8 vCPUs (AMD EPYC, Intel Xeon).", "r²SCAN single point, with a search for lower electronic states, in the DFT code, 11 runs (198 to 199 atoms): 63 to 79 s each on one H100.", "PBEsol stresses of the perfect crystal, for its lattice, in the DFT code (6 atoms): 51 s on 16 vCPUs (AMD EPYC).", "PBEsol single point, with a search for lower electronic states, in the DFT code, 3 runs (199 atoms): 36 to 43 s each on one H100.", "RPBE stresses of the perfect crystal, for its lattice, in the DFT code (6 atoms): 49 s on 16 vCPUs (AMD EPYC).", "RPBE single point, with a search for lower electronic states, in the DFT code, 3 runs (199 atoms): 33 to 43 s each on one H100.", "r²SCAN single point, with a search for lower electronic states, in the DFT code, in which at least one calculation stopped for want of memory: 137 s on 16 vCPUs (AMD EPYC).", "PBEsol single point, with a search for lower electronic states, in the DFT code (198 atoms): 1,017 s on 16 vCPUs (Intel Xeon 6975P-C).", "RPBE single point, with a search for lower electronic states, in the DFT code (198 atoms): 533 s on 16 vCPUs (AMD EPYC).", "r²SCAN relaxations of forms, paths and saddles in the DFT code, 2 runs (97 atoms): 305 to 797 s each on 8 vCPUs (AMD EPYC).", "r²SCAN single point, with a search for lower electronic states, in the DFT code, 3 runs (96 to 97 atoms): 567 to 1,043 s each on 8 vCPUs (AMD EPYC, Intel Xeon).", "PBEsol single point, with a search for lower electronic states, in the DFT code, 3 runs (96 to 97 atoms): 271 to 347 s each on 8 vCPUs (AMD EPYC, Intel Xeon).", "RPBE single point, with a search for lower electronic states, in the DFT code, 3 runs (96 to 97 atoms): 272 to 378 s each on 8 vCPUs (AMD EPYC, Intel Xeon)."]}